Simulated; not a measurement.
{"series": "Adsorption of AlCl3 on H-ended Si, beyond DFT", "what_changes": "the face", "about": "These values are gathered from the members' own records, and the series may have further members that aren't given here. A pair of members is compared in the methods that have both. The methods disagree on it if two put it in opposite orders, each by more than any stated margin, and it's otherwise too close to tell if one is within that margin. Signs are counted likewise. A percentage is null where the mean size is within the margin. Agreement between methods doesn't show that they're right.", "quantities": [{"quantity": "adsorption energy, in eV", "methods_and_checks": ["Plane-wave PAW DFT, with one adsorbate in a periodic slab's cell. A learned potential proposed the poses, r²SCAN+rVV10 relaxed the best, and the other functionals took its lowest structure, which they relaxed again on metals and left as it was elsewhere, so another form may be lower in them. Each value is for the lowest structure found in which the adsorbate stays whole, counted from the clean slab and the free adsorbate, and is negative for binding. A member that reacted in every start, or in effect in its lowest structure, is missing. Reactions weren't searched for and no barrier was calculated, so a member with no remark on a lower product may be only metastable too. Members can also differ in their cell, as each one's coverage shows, and unlike surfaces in their slab's thickness and in how fully they're ended. The methods beyond DFT are single points on r²SCAN+rVV10's structures. The RPA takes the whole slab and PBEsol's orbitals, and rSE adds renormalised single excitations. A CCSD(T)-corrected value is RPA+rSE's on the slab, or failing that r²SCAN+rVV10's, plus CCSD(T)'s difference from it on a capped cluster."], "members": [{"member": "Si(100)-(2×1), with one H on each dimer atom", "note": "0.8 per nm²; Al bonded to the surface's H at 1.80 Å; counted from the monomer, though its vapour can be largely dimers; in r²SCAN+rVV10 its class is unchecked against measurements; in CCSD(T) its class is unchecked against measurements", "CCSD(T)-corrected": -0.74, "RPA+rSE": -0.77, "RPA": -0.61, "r²SCAN+rVV10": -0.74, "rev-vdW-DF2": -0.69, "RPBE-D3": -0.66, "HSE06-D3": -0.93, "ωB97M-V": -0.81}, {"member": "Si(110), with one H on each top Si atom", "note": "0.8 per nm²; Al partly bonded to the surface's H at 1.89 Å; counted from the monomer, though its vapour can be largely dimers; in r²SCAN+rVV10 its class is unchecked against measurements; in CCSD(T) its class is unchecked against measurements", "CCSD(T)-corrected": -0.6, "RPA+rSE": -0.65, "RPA": -0.49, "r²SCAN+rVV10": -0.66, "rev-vdW-DF2": -0.63, "RPBE-D3": -0.62, "HSE06-D3": -0.8, "ωB97M-V": -0.68}, {"member": "Si(111), with one H on each top Si atom", "note": "0.9 per nm²; Al partly bonded to the surface's H at 1.83 Å; counted from the monomer, though its vapour can be largely dimers; in r²SCAN+rVV10 its class is unchecked against measurements; in CCSD(T) its class is unchecked against measurements", "CCSD(T)-corrected": -0.6, "RPA+rSE": -0.62, "RPA": -0.5, "r²SCAN+rVV10": -0.62, "rev-vdW-DF2": -0.62, "RPBE-D3": -0.61, "HSE06-D3": -0.82, "ωB97M-V": -0.64}], "agreement": {"margin": 0.05, "all methods": {"on_each_member's_sign": {"agree": 3, "disagree": 0}, "on_each_pair's_order": {"agree": 0, "disagree": 0, "too_close_to_tell": 3}}, "RPA+rSE against CCSD(T)-corrected": {"on_each_member's_sign": {"agree": 3, "disagree": 0}, "on_each_pair's_order": {"agree": 2, "disagree": 0, "too_close_to_tell": 1}, "mean_difference": -0.0333, "mean_absolute_difference_as_percent_of_the_mean_size": 5.2, "mean_absolute_difference_in_changes_between_members_as_percent_of_their_mean_size": 21.4}, "RPA against CCSD(T)-corrected": {"on_each_member's_sign": {"agree": 3, "disagree": 0}, "on_each_pair's_order": {"agree": 2, "disagree": 0, "too_close_to_tell": 1}, "mean_difference": 0.113, "mean_absolute_difference_as_percent_of_the_mean_size": 17.5, "mean_absolute_difference_in_changes_between_members_as_percent_of_their_mean_size": 21.4}, "r²SCAN+rVV10 against CCSD(T)-corrected": {"on_each_member's_sign": {"agree": 3, "disagree": 0}, "on_each_pair's_order": {"agree": 2, "disagree": 0, "too_close_to_tell": 1}, "mean_difference": -0.0267, "mean_absolute_difference_as_percent_of_the_mean_size": 4.1, "mean_absolute_difference_in_changes_between_members_as_percent_of_their_mean_size": 42.9}, "rev-vdW-DF2 against CCSD(T)-corrected": {"on_each_member's_sign": {"agree": 3, "disagree": 0}, "on_each_pair's_order": {"agree": 2, "disagree": 0, "too_close_to_tell": 1}, "mean_difference": 0.0, "mean_absolute_difference_as_percent_of_the_mean_size": 5.2, "mean_absolute_difference_in_changes_between_members_as_percent_of_their_mean_size": 57.1}, "RPBE-D3 against CCSD(T)-corrected": {"on_each_member's_sign": {"agree": 3, "disagree": 0}, "on_each_pair's_order": {"agree": 0, "disagree": 0, "too_close_to_tell": 3}, "mean_difference": 0.0167, "mean_absolute_difference_as_percent_of_the_mean_size": 5.7, "mean_absolute_difference_in_changes_between_members_as_percent_of_their_mean_size": 71.4}, "HSE06-D3 against CCSD(T)-corrected": {"on_each_member's_sign": {"agree": 3, "disagree": 0}, "on_each_pair's_order": {"agree": 2, "disagree": 0, "too_close_to_tell": 1}, "mean_difference": -0.203, "mean_absolute_difference_as_percent_of_the_mean_size": 31.4, "mean_absolute_difference_in_changes_between_members_as_percent_of_their_mean_size": 21.4}, "ωB97M-V against CCSD(T)-corrected": {"on_each_member's_sign": {"agree": 3, "disagree": 0}, "on_each_pair's_order": {"agree": 2, "disagree": 0, "too_close_to_tell": 1}, "mean_difference": -0.0633, "mean_absolute_difference_as_percent_of_the_mean_size": 9.8, "mean_absolute_difference_in_changes_between_members_as_percent_of_their_mean_size": 28.6}}}]}